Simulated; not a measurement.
{"formula": "TlTaSi3O9", "space_group": "P-6c2", "property": "band gap", "method": {"name": "HSE06, without phonons or spin–orbit coupling, but for the values that name the coupling", "program": "dft"}, "notes": ["The change that spin–orbit coupling makes to the gap is from HSE06 made self-consistent with it."], "structure": {"cell": {"a": 6.847, "c": 9.831}, "sites": [["Tl", "2a", 0, 0, 0], ["Ta", "2c", "1/3", "2/3", 0], ["Si", "6k", 0.4564, 0.0533, 0.25], ["O", "6k", 0.4202, 0.2718, 0.25], ["O", "12l", 0.0943, 0.4347, 0.1154]], "relaxed_in": "r²SCAN", "starting_structure": "a guess, made by putting other elements into another crystal's structure, and relaxing or resizing it with learned potentials"}, "values": {"band_gap_eV": 5.69, "gap_type": "indirect, but nearly direct", "valence_top_at": "K", "conduction_bottom_at": "M", "least_direct_gap_eV": 5.72, "least_direct_gap_at": "M", "band_gap_with_spin_orbit_eV": 5.54, "least_direct_gap_with_spin_orbit_eV": 5.56}, "ground_state": {"method": "r²SCAN", "program": "dft", "energy_above_hull_meV_per_atom": 0, "band_gap_eV": 4.76, "band_gap_with_spin_orbit_eV": 4.6, "magnetic_order": "none"}, "notes_on_the_results": {"on_the_method": {"known_error": "In our tests on 35 oxides of early transition metals to which it gave over 4 eV, HSE06's gap was always wider than the measured one, mostly an edge of absorption, by 1.0 eV on average."}}, "run_times": {"this_property": ["HSE06 single point with band energies, 2 runs (28 atoms, 18 k-points): 22 s (bands at 3 k-points) and 52 s (bands at 2 k-points) on 16 vCPUs.", "HSE06+SOC single point with band energies (28 atoms, 18 k-points, bands at 2 k-points): 2.3 min on 32 vCPUs (Intel Xeon).", "Together these used 92 vCPU-minutes."]}}